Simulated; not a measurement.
{"series": "Adsorption of MoO2Cl2 on bixbyite Y₂O₃(111)", "what_changes": "how the surface is ended", "about": "These values are gathered from the members' own records, and the series may have further members that aren't given here. A pair of members is compared in the methods that have both. The methods disagree on it if two put it in opposite orders, each by more than any stated margin, and it's otherwise too close to tell if one is within that margin. Signs are counted likewise. A percentage is null where the mean size is within the margin. Agreement between methods doesn't show that they're right.", "quantities": [{"quantity": "adsorption energy, in eV", "methods_and_checks": ["Plane-wave PAW DFT, with one adsorbate in a periodic slab's cell. A learned potential proposed the poses, r²SCAN+rVV10 relaxed the best, and the other functionals took its lowest structure, which they relaxed again on metals and left as it was elsewhere, so another form may be lower in them. Each value is for the lowest structure found in which the adsorbate stays whole, counted from the clean slab and the free adsorbate, and is negative for binding. A member that reacted in every start, or in effect in its lowest structure, is missing. Reactions weren't searched for and no barrier was calculated, so a member with no remark on a lower product may be only metastable too. Members can also differ in their cell, as each one's coverage shows, and unlike surfaces in their slab's thickness and in how fully they're ended."], "members": [{"member": "bare bixbyite Y₂O₃(111)", "note": "0.5 per nm²; Mo bonded to the surface's O at 1.84 Å, with 1 Mo–Cl bond much stretched; the search also met a lower product of a reaction, at -4.35 eV in r²SCAN+rVV10; its class is unchecked against measurements; its own record has a doubt", "r²SCAN+rVV10": -3.36, "rev-vdW-DF2": -2.95, "RPBE-D3": -2.88, "HSE06-D3": -3.5, "ωB97M-V": -3.38}, {"member": "fluorinated bixbyite Y₂O₃(111), with 3.1 bridging F per nm²", "note": "0.5 per nm²; Mo bonded to the surface's O at 1.91 Å; the search also met a lower product of a reaction, at -2.94 eV in r²SCAN+rVV10; its class is unchecked against measurements", "r²SCAN+rVV10": -2.61, "rev-vdW-DF2": -2.17, "RPBE-D3": -1.82, "HSE06-D3": -2.65, "ωB97M-V": -2.5}, {"member": "fluorinated bixbyite Y₂O₃(111), with 9.3 F per nm²", "note": "0.5 per nm²; Mo bonded to the surface's O at 1.89 Å; its class is unchecked against measurements", "r²SCAN+rVV10": -2.22, "rev-vdW-DF2": -1.74, "RPBE-D3": -1.5, "HSE06-D3": -2.25, "ωB97M-V": -2.19}, {"member": "hydroxylated bixbyite Y₂O₃(111), with 3.1 bridging OH per nm²", "note": "0.5 per nm²; Mo bonded to the surface's O at 1.88 Å, hydrogen-bonded; the search also met a lower product of a reaction, at -3.39 eV in r²SCAN+rVV10; its class is unchecked against measurements", "r²SCAN+rVV10": -3.03, "rev-vdW-DF2": -2.61, "RPBE-D3": -2.34, "HSE06-D3": -3.11, "ωB97M-V": -2.91}], "agreement": {"margin": 0.05, "all methods": {"on_each_member's_sign": {"agree": 4, "disagree": 0}, "on_each_pair's_order": {"agree": 6, "disagree": 0}}, "rev-vdW-DF2 against r²SCAN+rVV10": {"on_each_member's_sign": {"agree": 4, "disagree": 0}, "on_each_pair's_order": {"agree": 6, "disagree": 0}, "mean_difference": 0.437, "mean_absolute_difference_as_percent_of_the_mean_size": 15.6, "mean_absolute_difference_in_changes_between_members_as_percent_of_their_mean_size": 6.0}, "RPBE-D3 against r²SCAN+rVV10": {"on_each_member's_sign": {"agree": 4, "disagree": 0}, "on_each_pair's_order": {"agree": 6, "disagree": 0}, "mean_difference": 0.67, "mean_absolute_difference_as_percent_of_the_mean_size": 23.9, "mean_absolute_difference_in_changes_between_members_as_percent_of_their_mean_size": 25.0}, "HSE06-D3 against r²SCAN+rVV10": {"on_each_member's_sign": {"agree": 4, "disagree": 0}, "on_each_pair's_order": {"agree": 6, "disagree": 0}, "mean_difference": -0.0725, "mean_absolute_difference_as_percent_of_the_mean_size": 2.6, "mean_absolute_difference_in_changes_between_members_as_percent_of_their_mean_size": 9.6}, "ωB97M-V against r²SCAN+rVV10": {"on_each_member's_sign": {"agree": 4, "disagree": 0}, "on_each_pair's_order": {"agree": 6, "disagree": 0}, "mean_difference": 0.06, "mean_absolute_difference_as_percent_of_the_mean_size": 2.5, "mean_absolute_difference_in_changes_between_members_as_percent_of_their_mean_size": 13.0}}}]}